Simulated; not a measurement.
{"series": "Paramagnetic defects on a site of C in 3C-SiC, at the charge +1", "what_changes": "what is there (a small v is a vacancy)", "about": "These values are gathered from the members' own records, and the series may have further members that aren't given here. A pair of members is compared in the methods that have both. The methods disagree on it if two put it in opposite orders, each by more than any stated margin, and it's otherwise too close to tell if one is within that margin. Signs are counted likewise. A percentage is null where the mean size is within the margin. Agreement between methods doesn't show that they're right.", "quantities": [{"quantity": "the principal hyperfine coupling of ¹³C, for the shell and along the axis where it's largest in HSE06, in MHz", "methods_and_checks": ["These are calculated by DFT in VASP, in HSE06, a dielectric-dependent PBE0, r²SCAN and PBEsol, all at HSE06's static structure, with no spin–orbit coupling. Even in the hybrids, a small isotropic part can be off by tens of per cent or more for that reason, as each record's tests on radicals show. Each cell has one k-point. For the same spin density a coupling goes as 1/S. Against measured couplings, HSE06's median error in size was 7% for nuclei other than transition-metal guests' own, which passed our check, and 39% for those, which missed it: d³ and d⁵ ions were too small, and the d⁷ and d⁸ ions of Co, Ni and Cu too large."], "members": [{"member": "B_C, S = 1", "note": "another state is close; its own record has a further note", "HSE06": 14.2, "DD-PBE0": 13.0, "r²SCAN": 16.2}, {"member": "O_C, S = 1/2", "note": "its own record has a further note; its spin is spread widely", "HSE06": 19.2}, {"member": "Si_C, S = 1/2", "note": "its own record has a further note", "HSE06": 26.0, "DD-PBE0": 23.9, "r²SCAN": 29.1}, {"member": "v_C, S = 1/2", "note": "its own record has a further note", "HSE06": 22.5, "DD-PBE0": 21.7, "r²SCAN": 25.4}]}, {"quantity": "the principal hyperfine coupling of ²⁹Si, for the shell and along the axis where it's largest in HSE06, in MHz", "methods_and_checks": ["These are calculated by DFT in VASP, in HSE06, a dielectric-dependent PBE0, r²SCAN and PBEsol, all at HSE06's static structure, with no spin–orbit coupling. Even in the hybrids, a small isotropic part can be off by tens of per cent or more for that reason, as each record's tests on radicals show. Each cell has one k-point. For the same spin density a coupling goes as 1/S. Against measured couplings, HSE06's median error in size was 7% for nuclei other than transition-metal guests' own, which passed our check, and 39% for those, which missed it: d³ and d⁵ ions were too small, and the d⁷ and d⁸ ions of Co, Ni and Cu too large."], "members": [{"member": "B_C, S = 1", "note": "another state is close; its own record has a further note", "HSE06": 20.8, "DD-PBE0": 18.4, "r²SCAN": 20.7}, {"member": "O_C, S = 1/2", "note": "its own record has a further note; its spin is spread widely", "HSE06": -19.6}, {"member": "Si_C, S = 1/2", "note": "its own record has a further note", "HSE06": -86.1, "DD-PBE0": -82.6, "r²SCAN": -97.9}, {"member": "v_C, S = 1/2", "note": "its own record has a further note", "HSE06": -149.0, "DD-PBE0": -148.0, "r²SCAN": -172.0}]}]}